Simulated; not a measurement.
{"property": "the segregation of a surface solute to a step, and its effect on the step's energy", "crystal": "fcc Cu", "terrace": "(111)", "step": "the B step (close-packed, with a triangular microfacet)", "guest": "Si", "series": ["Solutes at the B step (close-packed, with a triangular microfacet) on Cu(111), by the guest", "Si as a solute at steps, by the surface and its step"], "method": "Plane-wave PAW DFT in VASP 6.6.1, in r²SCAN+rVV10, PBEsol and RPBE, with the datasets Si and Cu (made for PBE), a cutoff of 400 eV and 0.3 eV of first-order Methfessel–Paxton smearing, from which the energies are extrapolated to none. In rVV10, b is 11.95. PBEsol relaxed the atoms, keeping their symmetry, until no force passed 0.019 eV/Å, with rough real-space projectors and 8 k-points in the whole zone. Each method's energy is a single point on that structure, stretched to the method's own bulk lattice, on 40 k-points in PBEsol and as dense a mesh in the others. The runs have no spin. There is no spin–orbit, zero-point or thermal term. No reconstruction was tried, though some real faces and edges have one. The slab is a (332) vicinal face of 81 atoms, about 5 layers thick with its lowest 39 atoms held, whose terraces are 11.7 Å wide. It has one guest in each 7.6 Å along the steps. The k-mesh is about 1.4 times as dense each way as our usual one. All sites share that cell and k-mesh, and the single points have a dipole correction.", "definitions": "The guest took the place of one Cu atom in the top layer: in the terrace's middle, in the step's edge, or in its foot, which is the lower terrace's first bare row. It was also added against the step, where the next row would begin, and in each sort of hollow in the terrace's middle. Those slabs have one more Cu atom, which is counted at the bulk metal's energy, as if it came from a kink. Deeper sites, kinks and pairs of guests weren't tried, and any of them may lie lower. The binding is the lowest energy in the terrace's middle less the lowest at the step, so a positive one means that the guest gathers at steps. The ratio of occupancies is the Boltzmann factor of that alone, for dilute guests in equilibrium. The change in the step's energy is for moving one guest from the terraces to each 7.6 Å of step. Distances are PBEsol's, with the edge and the terrace's plane taken at the unrelaxed sites, and neighbours' coordinates are along the step, across it towards the lower terrace, and up from the terrace. A change in the work function is from the clean slab's, is converged only to about 0.04 eV, and is left out where a run's density hadn't settled enough for that.", "known_errors": "This method missed our check against 30 observations of whether a guest gathers at steps, which asked it to beat always guessing steps. The sign of r²SCAN+rVV10's binding was right in 27 of the 29 that it was run on, and PBEsol's and RPBE's in 28 of 30, exactly as many as by that guess. Every wrong sign was that of a binding within about 0.06 eV of zero, and r²SCAN+rVV10's for Fe in Pt compared unlike magnetic states. The test is weak: only two of the observed guests stay on terraces, several were seen as rows and not as single atoms, and it doesn't test the binding's size. Those counts are for our usual k-mesh. On a denser one, r²SCAN+rVV10's binding of S on Cu(100) goes from just under zero to 0.02 eV, which makes that sign wrong too. The cell's size is the largest numerical error that we found. In PBEsol tests of guests on Cu, Mo and Ru, terraces about 1.5 times as wide moved the binding by 0.01 to 0.12 eV, which is 5 to 40% of those over 0.1 eV. From five to seven layers, that of Cu in Mo ranged from 0.30 to 0.35 eV. From five to eight, that of In in Cu fell from 0.13 to 0.09 eV, though on a denser k-mesh only from 0.11 to 0.10. Denser meshes moved four guests' bindings by at most 0.02 eV (17%), but that of S on a thinner slab of Cu(100) from 0.03 to 0.06 eV. For 40 guests on Cu and Ag that we chose for their sensitivity to the mesh, one 1.4 times as dense each way as our usual one moved the bindings by a median of 0.03 eV and by at most 0.05 eV, and those over 0.1 eV by 4 to 30%. On Al, a mesh 1.7 times as dense each way as our usual one moved them by up to 0.05 eV, which took that of Ag from 0.25 to 0.20 eV (20%). Relaxing in each method moved those of In and O on Cu, which have no spin, by under 0.01 eV (5%). In r²SCAN+rVV10 it lowered that of Mo in Cu, whose moment differs between methods, by 0.03 eV (19%). Randomly moved starts found no lower site in four cases.", "binding_to_the_step_eV": {"r²SCAN+rVV10": 0.01, "PBEsol": -0.01, "RPBE": -0.03}, "agreement": "Its sign is too close to tell in at least one method, which is within 0.05 eV of zero.", "energies_relative_to_that_in_the_terrace_eV": {"in the edge": {"r²SCAN+rVV10": -0.01, "PBEsol": 0.01, "RPBE": 0.03}, "in the foot": {"r²SCAN+rVV10": 0.28, "PBEsol": 0.22, "RPBE": 0.18}, "added against the step": {"r²SCAN+rVV10": 0.45, "PBEsol": 0.48, "RPBE": 0.46}, "added on the terrace": {"r²SCAN+rVV10": 1.43, "PBEsol": 1.47, "RPBE": 1.29}}, "lowest_at_the_step": {"r²SCAN+rVV10": "in the edge", "PBEsol": "in the edge", "RPBE": "in the edge"}, "check_of_the_k_mesh": "On the relaxations' mesh, which is about 2.1 times as coarse each way, PBEsol's binding changes by -182 meV, and its energies relative to the terrace by up to 182 meV.", "log10_of_the_ratio_of_the_best_step_site's_occupancy_to_the_best_terrace_site's": {"25 °C": {"r²SCAN+rVV10": 0.2, "PBEsol": -0.1, "RPBE": -0.5}, "200 °C": {"r²SCAN+rVV10": 0.1, "PBEsol": -0.1, "RPBE": -0.3}, "400 °C": {"r²SCAN+rVV10": 0.1, "PBEsol": 0.0, "RPBE": -0.2}}, "change_in_the_step's_energy_at_this_coverage_meV_per_ang": {"r²SCAN+rVV10": -2, "PBEsol": 1, "RPBE": 4}, "clean_step_energy_from_thicker_slabs_meV_per_ang": {"r²SCAN+rVV10": 125, "PBEsol": 119, "RPBE": 84}, "sites": [{"site": 1, "place": "in the terrace", "nearest_atoms": "6 Cu of the terrace at 2.47 to 2.51 Å and 3 Cu beneath the surface at 2.52 Å", "above_the_terrace's_plane_ang": -0.03, "energy_relative_to_that_in_the_terrace_eV": {"r²SCAN+rVV10": 0.0, "PBEsol": 0.0, "RPBE": 0.0}, "change_in_the_work_function_eV": {"PBEsol": -0.02}, "neighbours_from_the_guest_ang": ["Cu 1.25 -2.13 0.04", "Cu -1.25 -2.13 0.04", "Cu 1.25 2.14 0.00", "Cu -1.25 2.14 0.00", "Cu 2.51 0.00 0.01", "Cu -2.51 0.00 0.01", "Cu 1.25 0.71 -2.07", "Cu -1.25 0.71 -2.07", "Cu 0.00 -1.47 -2.05"]}, {"site": 2, "place": "in the edge", "nearest_atoms": "1 Cu beneath the surface at 2.39 Å, 2 Cu of the terrace at 2.41 Å, 2 Cu of the foot at 2.44 Å and 2 Cu of the edge at 2.48 Å", "beyond_the_edge_ang": -0.17, "above_the_edge_ang": -0.17, "energy_relative_to_that_in_the_terrace_eV": {"r²SCAN+rVV10": -0.01, "PBEsol": 0.01, "RPBE": 0.03}, "neighbours_from_the_guest_ang": ["Cu 0.00 -1.30 -2.01", "Cu -1.26 -2.06 0.11", "Cu 1.26 -2.06 0.11", "Cu -1.24 0.96 -1.87", "Cu 1.24 0.96 -1.87", "Cu 2.48 0.09 0.07", "Cu -2.48 0.09 0.07"]}, {"site": 3, "place": "in the foot", "nearest_atoms": "2 Cu of the edge at 2.44 Å, 2 Cu of the terrace at 2.45 Å, 5 Cu beneath the surface at 2.52 to 2.63 Å and 2 Cu of the foot at 2.52 Å", "beyond_the_edge_ang": 0.84, "above_the_edge_ang": -2.04, "energy_relative_to_that_in_the_terrace_eV": {"r²SCAN+rVV10": 0.28, "PBEsol": 0.22, "RPBE": 0.18}, "change_in_the_work_function_eV": {"PBEsol": 0.01}, "neighbours_from_the_guest_ang": ["Cu 1.25 -0.93 1.88", "Cu -1.25 -0.93 1.88", "Cu 1.25 2.10 -0.03", "Cu -1.25 2.10 -0.03", "Cu 1.26 0.61 -2.09", "Cu -1.26 0.61 -2.09", "Cu 2.52 -0.05 -0.02", "Cu -2.52 -0.05 -0.02", "Cu 0.00 -1.55 -2.09", "Cu 1.26 -2.31 -0.10", "Cu -1.26 -2.31 -0.10"]}, {"site": 4, "place": "added against the step", "nearest_atoms": "1 Cu of the foot at 2.33 Å, 2 Cu of the edge at 2.37 Å and 2 Cu of the terrace at 2.37 Å", "beyond_the_edge_ang": 1.97, "above_the_edge_ang": -0.25, "energy_relative_to_that_in_the_terrace_eV": {"r²SCAN+rVV10": 0.45, "PBEsol": 0.48, "RPBE": 0.46}, "neighbours_from_the_guest_ang": ["Cu 0.00 -1.27 -1.96", "Cu -1.26 -2.00 0.16", "Cu 1.26 -2.00 0.16", "Cu -1.26 1.00 -1.74", "Cu 1.26 1.00 -1.74"]}, {"site": 5, "place": "added on the terrace, in an hcp hollow", "nearest_atoms": "3 Cu of the terrace at 2.26 to 2.32 Å", "above_the_terrace's_plane_ang": 1.66, "energy_relative_to_that_in_the_terrace_eV": {"r²SCAN+rVV10": 1.43, "PBEsol": 1.47, "RPBE": 1.29}, "neighbours_from_the_guest_ang": ["Cu -1.34 -0.59 -1.72", "Cu 1.34 -0.59 -1.72", "Cu 0.00 1.63 -1.66", "Cu 0.00 -2.70 -1.60"]}, {"site": 6, "place": "added on the terrace, in an fcc hollow", "nearest_atoms": "3 Cu of the terrace at 2.28 Å", "above_the_terrace's_plane_ang": 1.65, "energy_above_this_place's_lowest_in_the_relaxations_eV": {"PBEsol": 0.01}}], "clean_slab_in_PBEsol": {"work_function_eV": 4.75, "atom_of_the_terrace": {"neighbours_within_3.0_ang": 9, "filled_d_states'_centre_relative_to_the_Fermi_level_eV": -2.59}, "atom_of_the_foot": {"neighbours_within_3.0_ang": 11, "filled_d_states'_centre_relative_to_the_Fermi_level_eV": -2.82}, "atom_of_the_edge": {"neighbours_within_3.0_ang": 7, "filled_d_states'_centre_relative_to_the_Fermi_level_eV": -2.44}}, "bulk_lattices_ang": {"r²SCAN+rVV10": {"a": 3.571}, "PBEsol": {"a": 3.57}, "RPBE": {"a": 3.677}}, "doubts": ["Some of these results are doubtful; see the notes after them."], "notes_on_the_results": {"doubts": ["The binding is unusually sensitive to the k-mesh."]}, "run_times": ["r²SCAN+rVV10 fit of a bulk lattice, in VASP (1 atoms): 269 s on 16 vCPUs (AMD EPYC).", "PBEsol fit of a bulk lattice, in VASP (1 atoms): 50 s on 16 vCPUs (AMD EPYC).", "RPBE fit of a bulk lattice, in VASP (1 atoms): 55 s on 16 vCPUs (AMD EPYC).", "PBEsol relaxation of a slab, in VASP (27 atoms): 444 s on 16 vCPUs (AMD EPYC).", "PBEsol relaxation of a slab, in VASP, 6 runs (81 to 82 atoms): 592 to 1,196 s each on 32 vCPUs (AMD EPYC, Intel Xeon).", "PBEsol single point of a slab, in VASP, 6 runs (81 to 82 atoms): 1,276 to 2,045 s each on 32 vCPUs (AMD EPYC, Intel Xeon).", "r²SCAN+rVV10 single point of a slab, in VASP, 5 runs (81 to 82 atoms): 1,859 to 3,282 s each on 32 vCPUs (AMD EPYC, Intel Xeon).", "RPBE single point of a slab, in VASP, 5 runs (81 to 82 atoms): 1,408 to 1,757 s each on 32 vCPUs (AMD EPYC)."]}